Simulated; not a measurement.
{"property": "local vibrational modes of a defect", "host": "rhombohedral LaAlO₃", "formula": "LaAlO3", "defect": "an interstitial H", "symbol": "H_i", "charge": "-1", "space_group_of_the_host": "R-3c", "series": ["Local modes of an interstitial atom in rhombohedral LaAlO₃", "Local modes of H_i in rhombohedral LaAlO₃, by charge", "Local modes of H_i(-1) across hosts"], "method": "Every value is calculated by DFT, and not measured, in the plane-wave PAW program VASP 6.6.1, and is in the meta-GGA r²SCAN unless it's under another method's name. The cell has 160 sites, on the lattice of r²SCAN in our DFT code, with one mean-value k-point, a cutoff of 500 eV and the PAW files Al, H_GW, La_GW and O_GW_new. Its charge has a uniform background, and its forces no correction for that. Each run began with a rough one in PBEsol, from neutral atoms, whose mismatch in charge can set off a BRMIX warning there. The form and spin that it starts from were the lowest at this charge in HSE06, in a search of many sites, shapes and spins in our DFT code, on an earlier build, in which this charge is stable for some Fermi levels. That leaves out states whose carrier spreads into the host's bands. Such a search misses a lower form in about 4% of cases. r²SCAN relaxed that start, and moved the light atom (H#1) by ±0.02 Å along three axes. The other force constants began as the perfect supercell's in r²SCAN, with guessed springs for new bonds. Those that a local mode needs were then calculated, by further moves along it, until at least 95% of it lay along calculated moves. That analysis is by our own code. To compare methods, r²SCAN, the screened hybrid HSE06 and the GGAs PBEsol and RPBE were each set to relax the defect in a cell of 80 sites with one k-point, and to move it there along the highest of those modes, up to three (only the highest of a degenerate set), allowing for a small change in their shape. All keep that one lattice. Each method's own would change its values. There is no dispersion term, spin–orbit coupling, temperature or zero-point expansion of the lattice.", "lab_check": "For modes of H, r²SCAN passed a check against 43 measured lines, mostly stretches, in Si, Ge, III–V and II–VI compounds and oxides. Taking the anharmonic fundamental where one is given, it was 3.3% off on average and 12% at worst, and its changes between defects in one host were 15% off, with the right sign in all 61 that were over 3%. Ten of those stretches have only a harmonic value, which was 5% too high on average. With the same anharmonic shifts, HSE06 was about 4% off (mostly too high), PBEsol 6% (mostly too low) and RPBE 3%. Over both H and heavier atoms, 45 isotope shifts were 4.6% off. Most of the measured lines were read in abstracts, reviews and tables, and no mode in a gap of the host's bands was among them.", "known_error": "Most defects' modes in such crystals differ by under 3% between this cell and a smaller one. But among those for which the smaller was given up, as here, they differed by up to 15%, and no cell larger than this one was tried. Harder PAW files at 950 eV changed 115 defects' modes by 0.5% on average and 7% at most. Moving every atom changed three defects' by at most 0.2%. A mode near a band's edge can count as local in one cell and not in another, and one can be missed if it's weakly localised, above all in a gap, or if it lies mostly on a displaced neighbour. Under 1,000 cm⁻¹ HSE06's values, which come from its forces, are now and then rough. ", "definitions": "A local mode here lies outside the perfect crystal's phonon bands (over 1% above their top, or in a gap and 2.5% clear of them), and has at least 30% of its kinetic energy on the light atoms and their neighbours. The defect's other atoms may have modes of their own, which are given apart, and only where they were calculated and lie over 2% above the bands. The point group is that of the atoms within about 3 Å of the defect, to 0.05 Å. Modes that it makes degenerate are given as one, at their mean, since the cell's shape and its k-points can split them, and can lower the point group too. Wavenumbers are harmonic unless they're called anharmonic, and are for each element's commonest isotope. Whether a mode shows in infrared absorption or Raman scattering isn't calculated. A light atom's force constants and own wavenumbers are with every other atom held, along its three principal axes, and aren't lines of a spectrum. Its quartiles are those of the wavenumbers among which its kinetic energy along that axis is shared once all atoms move. Inside the host's bands these are rough, since they rest mostly on the perfect crystal's force constants, and are no sharp lines. A small v is a vacancy.", "notes": ["A smaller cell, of 80 sites, was tried first and given up. A light atom's bond came out 0.8% off the search's."], "structure_in_r²SCAN": {"shape": "One H lies between the sites, with 2 La at 1.94 Å and 4 O at 2.10 Å.", "point_group": "Ci", "atoms_Å": {"H#1": "0.000 0.000 0.000", "La#2": "0.020 1.582 1.116", "La#3": "-0.022 -1.583 -1.115", "O#4": "1.481 -0.750 1.279", "O#5": "-1.483 0.750 -1.278", "O#6": "1.486 0.968 -1.131", "O#7": "-1.488 -0.968 1.132"}, "largest_force_left_eV/Å": 0.004}, "electrons_in_r²SCAN": {"net_spin_μB": 0, "least_gap_within_one_spin_at_the_k_point_eV": 2.72, "energies_of_other_net_spins_above_it_unrelaxed_with_80_sites_and_one_k_point_eV": {"2 μB": 3.15}}, "top_of_the_host's_phonon_bands_in_r²SCAN": "767 cm⁻¹, from the force constants of a perfect cell of 160 sites. Those lack the long-range field of the longest longitudinal optical waves, which may lie higher, or in a gap. Without that field a gap among the optical bands can also close, and a mode in it then isn't listed.", "local_modes": [{"r²SCAN_wavenumber_cm⁻¹": 2053, "degeneracy": 1, "lies": "168% above the host's phonon bands", "shares_of_its_kinetic_energy": {"H#1": 0.99}, "moves_for_a_longest_of_1": {"H#1": "0.03 0.82 0.57"}, "changes_of_bonds_with_those_moves": {"H#1–La#3": 1.0, "H#1–La#2": -1.0}, "direction_of_H#1's_move": "55° from the c axis", "isotopes_in_r²SCAN": [{"change": "D in place of H at H#1", "wavenumber_cm⁻¹": 1457, "shift_cm⁻¹": -595.4, "ratio_of_H's_to_D's": 1.409}], "by_method_with_80_sites_and_one_k_point_cm⁻¹": {"r²SCAN": 2077, "HSE06": 2087, "PBEsol": 2016, "RPBE": 2047}, "methods'_range_as_%_of_their_mean": 3.5}, {"r²SCAN_wavenumber_cm⁻¹": 1120, "degeneracy": 1, "lies": "46% above the host's phonon bands", "shares_of_its_kinetic_energy": {"H#1": 0.92, "O#4": 0.03, "O#5": 0.03}, "moves_for_a_longest_of_1": {"H#1": "-0.37 0.54 -0.76"}, "changes_of_bonds_with_those_moves": {"H#1–O#4": 0.96, "H#1–O#5": -0.96, "H#1–O#6": -0.42, "H#1–O#7": 0.41}, "direction_of_H#1's_move": "41° from the c axis", "isotopes_in_r²SCAN": [{"change": "D in place of H at H#1", "wavenumber_cm⁻¹": 824, "shift_cm⁻¹": -295.9, "ratio_of_H's_to_D's": 1.359}], "by_method_with_80_sites_and_one_k_point_cm⁻¹": {"r²SCAN": 1147, "HSE06": 1127, "PBEsol": 1042, "RPBE": 1097}, "methods'_range_as_%_of_their_mean": 9.5}, {"r²SCAN_wavenumber_cm⁻¹": 1097, "degeneracy": 1, "lies": "43% above the host's phonon bands", "shares_of_its_kinetic_energy": {"H#1": 0.92, "O#6": 0.03, "O#7": 0.03}, "moves_for_a_longest_of_1": {"H#1": "0.93 0.19 -0.32"}, "changes_of_bonds_with_those_moves": {"H#1–O#4": -0.42, "H#1–O#5": 0.42, "H#1–O#6": -0.96, "H#1–O#7": 0.96}, "direction_of_H#1's_move": "72° from the c axis", "isotopes_in_r²SCAN": [{"change": "D in place of H at H#1", "wavenumber_cm⁻¹": 810, "shift_cm⁻¹": -286.9, "ratio_of_H's_to_D's": 1.354}], "by_method_with_80_sites_and_one_k_point_cm⁻¹": {"r²SCAN": 1117, "HSE06": 1099, "PBEsol": 1010, "RPBE": 1071}, "methods'_range_as_%_of_their_mean": 10.0}], "light_atoms_in_r²SCAN": [{"atom": "H#1", "neighbours_Å": {"La#3": 1.936, "La#2": 1.936, "O#4": 2.096, "O#5": 2.096, "O#6": 2.103, "O#7": 2.105}, "principal_axes": [{"axis": "-0.03 -0.82 -0.57", "force_constant_eV/Å²": 15.5, "own_wavenumber_cm⁻¹": 2046, "quartiles_cm⁻¹": [2050, 2050, 2050]}, {"axis": "0.35 -0.54 0.76", "force_constant_eV/Å²": 4.31, "own_wavenumber_cm⁻¹": 1079, "quartiles_cm⁻¹": [1120, 1120, 1120]}, {"axis": "0.94 0.18 -0.30", "force_constant_eV/Å²": 4.11, "own_wavenumber_cm⁻¹": 1053, "quartiles_cm⁻¹": [1100, 1100, 1100]}], "harmonic_zero_point_energy_saved_by_D_meV": 74}], "bonds_by_method_with_80_sites_and_one_k_point_Å": {"mean from H#1 to La#3 and La#2": {"r²SCAN": 1.932, "HSE06": 1.939, "PBEsol": 1.949, "RPBE": 1.936}}, "host_crystal": {"primitive_cell_Å": ["-2.6844 1.5498 4.3704", "-2.6844 -1.5498 -4.3704", "0.0000 -3.0997 4.3704"], "supercell_matrices": {"160 sites": [[-1, 1, -1], [-1, 1, 3], [3, 1, -1]], "80 sites": [[0, 0, 2], [2, 0, 0], [0, 2, 0]]}}, "run_times": ["r²SCAN relaxation, force constants and local modes, in VASP, in the small cell, begun again by direct minimisation as density mixing had failed (81 atoms): 6,725 s on 16 vCPUs (AMD EPYC).", "r²SCAN relaxation, force constants and local modes, in VASP, in the main cell, begun again by direct minimisation as density mixing had failed (161 atoms): 28,432 s on 16 vCPUs (AMD EPYC).", "r²SCAN relaxation and displacements, in VASP, in the small cell (81 atoms): 2,994 s on 16 vCPUs (Intel Xeon).", "HSE06 relaxation and displacements, in VASP, in the small cell (81 atoms): 3,403 s on 32 vCPUs (AMD EPYC).", "PBEsol relaxation and displacements, in VASP, in the small cell, begun again by direct minimisation as density mixing had failed (81 atoms): 2,707 s on 16 vCPUs (Intel Xeon).", "RPBE relaxation and displacements, in VASP, in the small cell (81 atoms): 1,554 s on 16 vCPUs (AMD EPYC).", "r²SCAN single point at another spin, in VASP, in the small cell (81 atoms): 523 s on 16 vCPUs (Intel Xeon)."]}